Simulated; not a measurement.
{"material": "Pd2B", "structure_type": "space group Pnnm", "space_group": "Pnnm (58)", "method": "Plane-wave PAW DFT, on a perfect, fully ordered crystal. r²SCAN, PBEsol and RPBE each relaxed it at 0 K within its space group, and searched its primitive cell for a lower electronic or magnetic state. Each keeps its own lattice. The main method is r²SCAN, whose lattice and moments any further method takes, with no such search. Spin–orbit coupling is left out unless it's named. The values are thermal means at 295 K over the interpolated bands' Fermi surface, of both spins. ρλ is the resistivity times the mean free path if every state has the same path, and at equal specularity and reflection a lower one usually means that walls and grain boundaries cost less. Its mean is that of the mean conductivity. The ballistic conductance is per area of the named plane. Sheets are counted in the double-zone scheme where the space group sticks bands together. A separate HSE06 run did search for a lower state, and the doubts give its result. These values have no lab check of their own.", "conventional_cell_by_method": {"r²SCAN": {"a_A": 4.7089, "b_A": 5.1364, "c_A": 3.1474}, "PBEsol": {"a_A": 4.7021, "b_A": 5.08, "c_A": 3.1165}, "RPBE": {"a_A": 4.8155, "b_A": 5.1801, "c_A": 3.1785}}, "primitive_cell_in_r²SCAN": {"vectors_A": [[4.7089, 0.0, 0.0], [0.0, 5.1364, 0.0], [0.0, 0.0, 3.1474]], "fractional_sites": [["Pd", 0.2552, 0.3437, 0.0], ["Pd", 0.7448, 0.6563, 0.0], ["Pd", 0.2448, 0.8437, 0.5], ["Pd", 0.7552, 0.1563, 0.5], ["B", 0.0, 0.0, 0.0], ["B", 0.5, 0.5, 0.5]]}, "by_method": {"r²SCAN": {"rho_lambda_1e-16_ohm_m2": {"along a": 12.9, "along b": 7.73, "along c": 22.5, "mean": 11.9}, "ballistic_conductance_1e15_S_m2": {"(001)": 0.431, "(100)": 0.589, "(010)": 0.86, "(110)": 0.698, "(101)": 0.519, "(011)": 0.547, "(111)": 0.557, "mean over all planes": 0.629}, "area_of_both_spins_per_A2": 25.6, "mean_speed_1e5_m_s": 8.3, "states_per_eV_and_atom": 0.264}, "PBEsol": {"rho_lambda_1e-16_ohm_m2": {"along a": 12.8, "along b": 7.63, "along c": 22.7, "mean": 11.8}, "ballistic_conductance_1e15_S_m2": {"(001)": 0.433, "(100)": 0.592, "(010)": 0.869, "(110)": 0.705, "(101)": 0.522, "(011)": 0.549, "(111)": 0.559, "mean over all planes": 0.633}, "area_of_both_spins_per_A2": 25.8, "mean_speed_1e5_m_s": 7.93, "states_per_eV_and_atom": 0.269}, "RPBE": {"rho_lambda_1e-16_ohm_m2": {"along a": 12.9, "along b": 7.74, "along c": 22.3, "mean": 11.9}, "ballistic_conductance_1e15_S_m2": {"(001)": 0.434, "(100)": 0.59, "(010)": 0.858, "(110)": 0.699, "(101)": 0.518, "(011)": 0.55, "(111)": 0.559, "mean over all planes": 0.63}, "area_of_both_spins_per_A2": 25.7, "mean_speed_1e5_m_s": 7.59, "states_per_eV_and_atom": 0.301}, "r²SCAN with spin–orbit coupling": {"rho_lambda_1e-16_ohm_m2": {"along a": 13.1, "along b": 7.81, "along c": 22.3, "mean": 12.0}, "ballistic_conductance_1e15_S_m2": {"(001)": 0.43, "(100)": 0.577, "(010)": 0.851, "(110)": 0.691, "(101)": 0.517, "(011)": 0.544, "(111)": 0.555, "mean over all planes": 0.624}, "area_of_both_spins_per_A2": 25.4, "mean_speed_1e5_m_s": 8.23, "states_per_eV_and_atom": 0.264}, "LAK": {"rho_lambda_1e-16_ohm_m2": {"along a": 13.1, "along b": 7.77, "along c": 23.2, "mean": 12.1}, "ballistic_conductance_1e15_S_m2": {"(001)": 0.421, "(100)": 0.579, "(010)": 0.853, "(110)": 0.689, "(101)": 0.509, "(011)": 0.538, "(111)": 0.548, "mean over all planes": 0.62}, "area_of_both_spins_per_A2": 25.3, "mean_speed_1e5_m_s": 8.48, "states_per_eV_and_atom": 0.255}, "TASK": {"rho_lambda_1e-16_ohm_m2": {"along a": 12.7, "along b": 7.8, "along c": 21.4, "mean": 11.8}, "ballistic_conductance_1e15_S_m2": {"(001)": 0.444, "(100)": 0.597, "(010)": 0.859, "(110)": 0.699, "(101)": 0.531, "(011)": 0.554, "(111)": 0.565, "mean over all planes": 0.634}, "area_of_both_spins_per_A2": 25.8, "mean_speed_1e5_m_s": 8.92, "states_per_eV_and_atom": 0.25}, "HSE06": {"rho_lambda_1e-16_ohm_m2": {"along a": 13.3, "along b": 7.81, "along c": 24.0, "mean": 12.3}, "ballistic_conductance_1e15_S_m2": {"(001)": 0.411, "(100)": 0.568, "(010)": 0.847, "(110)": 0.683, "(101)": 0.5, "(011)": 0.529, "(111)": 0.539, "mean over all planes": 0.612}, "area_of_both_spins_per_A2": 24.9, "mean_speed_1e5_m_s": 9.93, "states_per_eV_and_atom": 0.209}}, "mean_rho_lambda": {"range_across_methods_as_percent_of_their_mean": 3.6, "over_copper's_in_the_same_functional": {"r²SCAN": 1.82, "PBEsol": 1.82, "RPBE": 1.72, "r²SCAN with spin–orbit coupling": 1.83, "LAK": 1.84, "TASK": 1.8, "HSE06": 1.86}}, "sheets_in_r²SCAN_at_0_K_with_at_least_1_percent_of_the_area": [{"copies": 1, "form": "open", "percent_of_the_area": 100.0, "mean_speed_1e5_m_s": 8.29}], "percent_of_the_projected_states_within_0.1_eV_of_the_Fermi_level_in_r²SCAN": {"Pd s": 9, "Pd p": 5, "Pd d": 51, "B s": 8, "B p": 27}, "notes_on_the_results": {"doubts": ["In HSE06 the program warned of a possible lower state, with a gap or unpaired spins, though true metals can get that warning too. A search of the primitive cell found none."]}, "run_times": ["r²SCAN relaxation of the crystal, with a search for lower electronic states, in the DFT code (6 atoms): 80 s on 32 vCPUs (Intel Xeon).", "PBEsol relaxation of the crystal, with a search for lower electronic states, in the DFT code (6 atoms): 34 s on 32 vCPUs (AMD EPYC).", "RPBE relaxation of the crystal, with a search for lower electronic states, in the DFT code (6 atoms): 88 s on 32 vCPUs (AMD EPYC 9755).", "r²SCAN Fermi surface, in the DFT code (6 atoms): 35 s on 16 vCPUs (Intel Xeon).", "PBEsol Fermi surface, in the DFT code (6 atoms): 13 s on 16 vCPUs (Intel Xeon 6975P-C).", "RPBE Fermi surface, in the DFT code (6 atoms): 18 s on 16 vCPUs (Intel Xeon 6975P-C).", "r²SCAN with spin–orbit coupling Fermi surface, in the DFT code (6 atoms): 39 s on 16 vCPUs (AMD EPYC).", "LAK Fermi surface, in the DFT code (6 atoms): 51 s on 16 vCPUs (Intel Xeon).", "TASK Fermi surface, in the DFT code (6 atoms): 28 s on 16 vCPUs (Intel Xeon).", "HSE06 Fermi surface, in the DFT code (6 atoms): 61 s on 16 vCPUs (Intel Xeon).", "HSE06 Fermi surface after a search for lower electronic states, in the DFT code (6 atoms): 359 s on 16 vCPUs (Intel Xeon)."]}